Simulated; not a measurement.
{"formula": "La3Ni2As2N3", "space_group": "I4/mmm", "property": "plasma frequency and Fermi velocity", "method": {"name": "r²SCAN", "program": "The DFT code and BoltzTraP2 26.3.1", "known_error": "In our tests on 28 metals, its plasma frequencies missed the measured ones by 13% in the median and were mostly too high, most of all in the magnets Fe and FeSn, at 1.7 and 2.6 times the measured."}, "notes": ["BoltzTraP2 interpolated the bands from 302 irreducible k-points. The sums over the Fermi surface are at 300 K, without spin–orbit coupling. The plasma frequency is Drude's, unscreened. All electrons are taken to have one mean free path λ, which isn't calculated. Correlations that make electrons heavier are left out."], "values": {"plasma_frequency_eV": 2.95, "rms_fermi_velocity_1e5_m_per_s": 3.8, "resistivity_times_mean_free_path_1e-16_ohm_m2": 23.5, "lowest_plasma_frequency_eV": 1.12, "highest_plasma_frequency_eV": 3.53, "resistivity_times_mean_free_path_along_best_axis_1e-16_ohm_m2": 16.5, "resistivity_times_mean_free_path_along_worst_axis_1e-16_ohm_m2": 150}, "structure": {"cell": {"a": 3.858, "c": 22.185}, "sites": [["La", "2a", 0, 0, 0], ["La", "4e", 0, 0, 0.3822], ["Ni", "4d", 0, 0.5, 0.25], ["As", "4e", 0, 0, 0.1936], ["N", "2b", 0, 0, 0.5], ["N", "4e", 0, 0, 0.1086]], "relaxed_in": "r²SCAN", "starting_structure": "a guess, made by putting other elements into another crystal's structure, and relaxing or resizing it with learned potentials"}, "ground_state": {"method": "r²SCAN", "program": "dft", "energy_above_hull_meV_per_atom": 0, "magnetic_order": "none"}, "notes_on_the_results": {"notes": ["The plasma frequency is 3.53 eV in the ab plane and 1.12 along c, with a root mean square of 2.95. On their own k-mesh, these sums have 0.38 states per eV and atom at the Fermi level.", "The resistivity times λ is 16.5 × 10⁻¹⁶ Ω m² in the ab plane and 150 along c, with a harmonic mean of 23.5."]}, "run_times": {"this_property": ["r²SCAN single point with band energies (10 atoms, 256 k-points, bands at 65 k-points): 18 s on 4 vCPUs (AMD EPYC).", "r²SCAN single point with band energies, 4 runs (10 atoms, 256 k-points): from 11 s (bands at 119 k-points) to 20 s (bands at 320 k-points) on 16 vCPUs (AMD EPYC), summing to 61 s.", "BoltzTraP2, band interpolation and Boltzmann transport, 3 runs (10 atoms, 3 bands): from 3 s (65 irreducible k-points) to 3 s (302 irreducible k-points) on 4 vCPUs (AMD EPYC), summing to 9 s.", "Together these used 18 vCPU-minutes."]}}